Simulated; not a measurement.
{"formula": "FrLiPbS2", "space_group": "C2/m", "property": "band gap", "method": {"name": "HSE06, without phonons or spin–orbit coupling, but for the values that name the coupling", "program": "dft", "known_error": "In our tests on 56 compounds of Tl, Pb or Bi, HSE06 without spin–orbit coupling missed the measured gap by 0.5 eV on average, and was usually too wide."}, "notes": ["HSE06's band edges were sought on its k-mesh, at points where the ground state's bands lie at or near their edges, and where its own levels pointed to a narrower gap. So a place that symmetry doesn't fix is usually taken from those bands, and is only rough.", "The change that spin–orbit coupling makes to the gap is from HSE06 made self-consistent with it.", "In our tests on 16 gaps under 4 eV, HSE06 with the coupling was 0.2 eV narrower than measured on average, and it can be 1 eV narrower in an ionic crystal.", "Coordinates of k are in the reciprocal axes of the conventional cell.", "The remaining notes are on the crystal's structure and ground state.", "Nearly all the compounds of Fr from which the hull is built are copies of like elements' compounds, so a missing competing phase is likelier than usual."], "values": {"band_gap_eV": 2.47, "gap_type": "indirect", "valence_top_at": "near k = (0.97, 0.15, 0.48)", "conduction_bottom_at": "zone-boundary point k = (1, 0, 0)", "least_direct_gap_eV": 2.52, "least_direct_gap_at": "zone-boundary point k = (1, 0, 0)", "band_gap_with_spin_orbit_eV": 2.29, "least_direct_gap_with_spin_orbit_eV": 2.33}, "structure": {"cell": {"a": 15.049, "b": 4.292, "c": 9.655, "beta": 91.63}, "sites": [["Fr", "4i", 0.1572, 0, 0.1754], ["Li", "4i", 0.1965, 0, 0.5622], ["Pb", "4i", 0.4418, 0, 0.2934], ["S", "4i", 0.1554, 0, 0.808], ["S", "4i", 0.3592, 0, 0.5274]], "relaxed_in": "r²SCAN+rVV10", "starting_structure": "a guess, made by putting other elements into another crystal's structure, with its cell estimated from like compounds, by learned potentials and a fit to DFT's volumes"}, "ground_state": {"method": "r²SCAN+rVV10", "program": "dft", "energy_above_hull_meV_per_atom": 7, "band_gap_eV": 2.05, "band_gap_with_spin_orbit_eV": 1.92, "magnetic_order": "none"}, "run_times": {"this_property": ["HSE06 single point with band energies, 2 runs (10 atoms, bands at 4 k-points): 11 s (15 k-points) and 31 s (36 k-points) on 16 vCPUs (Intel Xeon).", "HSE06+SOC single point with band energies (10 atoms, 15 k-points, bands at 4 k-points): 12 min on 32 vCPUs (Intel Xeon).", "Together these used 6.7 vCPU-hours."]}}